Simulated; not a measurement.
{"material": "R-3m CdCl₂(0001) on P6₃mc ZnO(0001)A", "family": "junctions of semiconductors and insulators", "design": {"substrate": "ZnO", "film": "CdCl2", "fit": 1}, "method": "One abrupt interface between two stoichiometric slabs in vacuum, at 0 K, with the film strained to the substrate. Each crystal was relaxed beforehand in r²SCAN+rVV10 in VASP. The learned potential PET-MAD ranked its faces and endings, and with D3 chose the arrangement, and but for a ferromagnet set the film's thinning and inner displacements and each slab's far face, which DFT holds as they are. r²SCAN+rVV10 in our DFT code (PAW, 480 eV, dipole correction) relaxed up to 6 Å on each side of the interface, and the same atoms of each slab alone, for up to three pairs of endings. The values are those of the pair with the highest work of separation less what its two cuts cost in the potential. Band edges are those of the unstrained bulk crystals in HSE06, plus any spin–orbit shift from r²SCAN in VASP, lined up by the atoms' potentials in each slab's middle, and followed to the interface along any field there.", "check_against_measurements": {"summary": "The valence offsets were compared with published measurements on 103 pairs, whatever face was measured, and the conduction offsets on 40, many of them derived from measured gaps. They were 0.91 and 0.93 eV off (root mean square). Half of the valence offsets were within 0.38 eV, but 19 missed by over 1 eV, and the worst by 3.9 eV. Sorted afterwards, those with a face that is said to be made neutral by a partly filled plane, or with a warning of a field, did no better than predicting no change, and those with a gap of over 6 eV were about 1.2 eV off. The work and the dipole are unchecked. About a fifth of the library was added after this comparison: most of its magnets, ordered alloys and semimetals, every crystal of over 24 atoms, and those with Pr, Nd or a noble gas.", "properties": {"valence offset": {"bar": "missed, with a mean error in a change of 0.92 eV, against a bar of 0.35 and 1.76 for predicting no change", "least_change_taken_as_resolved": "0.95 eV"}, "conduction offset": {"bar": "missed, with a mean error in a change of 0.70 eV, against a bar of 0.35 and 1.42 for predicting no change", "least_change_taken_as_resolved": "0.95 eV"}}}, "known_limit": "Where a line on other endings gives only their values, their warnings weren't printed. Such an ending may have a field, charge in its bands, next to no gap or rearranged atoms, as about half of those in a test of junctions did. Our DFT code often warns that a k-mesh, which is shifted off Γ, lacks the crystal's symmetry. For 107 bulk crystals with that warning, the HSE06 gaps were within 0.1 eV of VASP's. Its effect on the slabs is untested.", "warnings": ["Nothing tests whether the two crystals would react, or whether this interface could be grown. Other faces, endings or oxygen contents can give very different values."], "caution": "Some of these results are doubtful; see the notes after them.", "substrate": {"formula": "ZnO", "space_group": "P6_3mc", "lattice_lengths_A": [3.232, 3.232, 5.202], "face": "(0001)A", "cells_in_the_ending": 4, "outer_planes_before_relaxing": "O, Zn₄ at 2.0 Å, O₄ at 2.6 Å", "hse06_gap_eV": 2.52, "spin_orbit_coupling_included": true, "bare_ionisation_energy_eV": 7.42, "bare_electron_affinity_eV": 4.9}, "film": {"formula": "CdCl2", "space_group": "R-3m", "lattice_lengths_A": [3.84, 3.84, 17.376], "face": "(0001)", "cells_in_the_ending": 1, "outer_planes_before_relaxing": "Cl, Cd at 1.4 Å, Cl at 2.9 Å", "hse06_gap_eV": 4.86, "spin_orbit_coupling_included": true, "bare_ionisation_energy_eV": 8.8, "bare_electron_affinity_eV": 3.93}, "fit": "3 cells of CdCl₂(0001) on 4 of ZnO(0001)A, with [1-100] along [11-20], in 36.2 Å² and 108 atoms; the film is strained by −2.8% and −2.8% in the plane and +3.1% along its normal", "values": {"valence_offset_eV": -1.8, "conduction_offset_eV": 0.54, "work_of_separation_J_per_m2": 0.75, "shortest_distance_across_A": 2.08, "interface_dipole_eV": -0.43, "alignment": "straddling (type I), with the lower conduction edge in ZnO and the higher valence edge in ZnO"}, "standard_errors": {"valence_offset_eV": 0.15, "conduction_offset_eV": 0.15}, "definitions": {"valence_offset_eV": "The film's valence edge less the substrate's.", "conduction_offset_eV": "The film's conduction edge less the substrate's.", "work_of_separation_J_per_m2": "The energy to part the interface into two relaxed slabs, with the film still strained.", "shortest_distance_across_A": "The shortest distance between an atom of the substrate and one of the film.", "interface_dipole_eV": "How far joining raises the film's levels against the substrate's, from where a common vacuum level puts them.", "standard_errors": "Rough allowances for tied endings, a field in a slab or charge in r²SCAN's bands. They aren't statistical, and leave out the method's own error."}, "search": ["the learned potential PET-MAD, with D3's dispersion, relaxed 32 placings of 2 pairs of endings, and has a work of separation of 0.78 J/m² for this one", "ZnO(0001)A is made neutral by a partly filled outer plane, and ends, before relaxing and in 4 cells of its face, in O, Zn₄ at 2.0 Å, O₄ at 2.6 Å", "CdCl₂ ends, before relaxing and in one cell of its face, in Cl, Cd at 1.4 Å, Cl at 2.9 Å"], "other_endings": ["in the same DFT with ZnO ending in Zn₃, O₄ at 0.6 Å, Zn₄ at 2.6 Å, which ranks 0.39 J/m² behind: valence offset −3.17 eV, conduction offset −0.83 eV, dipole −0.51 eV and work of separation 0.33 J/m²"], "bonding": "shortest distance across 2.08 Å (Cd–O, the film's atom first); contacts within 1.17 times their covalent radii and 0.7 Å of both atoms' shortest: Cd–O 2.8 per nm² at 2.08 Å", "structure": {"cell_A": [[6.464, 0.0, 0.0], [-3.232, 5.598, 0.0], [0.0, 0.0, 57.6]], "symbols": "O O O Zn Zn Zn Zn O O O O Zn Zn Zn Zn O O O O Zn Zn Zn Zn O O O O Zn Zn Zn Zn O O O O Zn Zn Zn Zn O O O O Zn Zn Zn Zn O O O O Zn Zn Zn Zn O O O O Zn Zn Zn Zn O O O O Zn Zn Zn Zn O Cl Cd Cl Cl Cd Cl Cl Cd Cl Cl Cd Cl Cl Cd Cl Cl Cd Cl Cl Cd Cl Cl Cd Cl Cl Cd Cl Cl Cd Cl Cl Cd Cl Cl Cd Cl", "substrate_atoms": 72, "positions_from_the_learned_potential_A": [[3.26, 3.75, 6.5], [1.61, 0.9, 6.5], [-0.03, 3.75, 6.51], [1.61, 4.39, 7.07], [2.99, 2.0, 7.08], [-1.62, 4.67, 7.01], [0.24, 2.0, 7.08], [1.62, 4.68, 9.02], [3.24, 1.86, 9.02], [-1.62, 4.67, 9.06], [-0.01, 1.86, 9.02], [4.85, 0.93, 9.66], [3.25, 3.74, 9.66], [1.62, 0.91, 9.66], [-0.02, 3.74, 9.66], [4.85, 0.93, 11.63], [3.23, 3.73, 11.63], [1.62, 0.93, 11.63], [-0.0, 3.73, 11.63], [1.62, 4.66, 12.25], [3.23, 1.87, 12.25], [-1.62, 4.66, 12.25], [-0.0, 1.87, 12.25], [1.62, 4.66, 14.23], [3.23, 1.87, 14.23], [-1.62, 4.66, 14.23], [-0.0, 1.87, 14.23], [4.85, 0.93, 14.85], [3.23, 3.73, 14.85], [1.62, 0.93, 14.85], [-0.0, 3.73, 14.85], [4.85, 0.93, 16.83], [3.23, 3.73, 16.83], [1.62, 0.93, 16.83], [-0.0, 3.73, 16.83], [1.62, 4.66, 17.46], [3.23, 1.87, 17.46], [-1.62, 4.66, 17.46], [-0.0, 1.87, 17.46], [1.62, 4.66, 19.43], [3.23, 1.87, 19.43], [-1.62, 4.66, 19.43], [-0.0, 1.87, 19.43], [4.85, 0.93, 20.06], [3.23, 3.73, 20.06], [1.62, 0.93, 20.06], [-0.0, 3.73, 20.06], [4.85, 0.93, 22.03], [3.23, 3.73, 22.03], [1.62, 0.93, 22.03], [-0.0, 3.73, 22.03], [1.62, 4.66, 22.66], [3.23, 1.87, 22.66], [-1.62, 4.66, 22.66], [-0.0, 1.87, 22.66], [1.62, 4.67, 24.6], [3.2, 1.84, 24.63], [-1.62, 4.71, 24.63], [0.04, 1.85, 24.63], [4.85, 0.95, 25.2], [3.25, 3.72, 25.2], [1.62, 0.93, 25.44], [-0.02, 3.73, 25.2], [4.87, 0.91, 27.15], [3.2, 3.73, 27.15], [1.62, 0.94, 27.45], [0.01, 3.76, 27.15], [1.62, 4.67, 27.52], [3.35, 1.92, 27.98], [-1.63, 4.54, 27.98], [-0.1, 1.94, 27.98], [-1.62, 2.8, 29.07], [2.7, 2.82, 51.1], [1.62, 0.95, 49.6], [3.78, 0.95, 48.11], [1.63, 0.96, 45.12], [3.78, 0.95, 43.63], [2.7, 2.82, 42.13], [3.78, 0.96, 39.15], [2.7, 2.82, 37.66], [1.62, 0.95, 36.16], [2.92, 2.8, 33.15], [4.84, 2.8, 31.15], [3.48, 0.41, 30.22], [-0.53, 4.69, 51.1], [-1.61, 2.82, 49.6], [0.55, 2.82, 48.11], [-1.61, 2.82, 45.12], [0.55, 2.82, 43.63], [-0.53, 4.68, 42.13], [0.55, 2.82, 39.15], [-0.53, 4.69, 37.66], [-1.61, 2.82, 36.16], [-0.66, 4.47, 33.15], [1.61, 4.67, 32.01], [1.13, 2.81, 30.22], [-0.53, 0.95, 51.1], [1.62, 4.69, 49.6], [-2.69, 4.69, 48.11], [1.63, 4.69, 45.12], [-2.68, 4.69, 43.63], [-0.53, 0.95, 42.13], [-2.68, 4.69, 39.15], [-0.53, 0.95, 37.66], [1.62, 4.68, 36.16], [-0.65, 1.15, 33.15], [1.61, 0.94, 31.97], [3.46, 5.18, 30.22]], "relaxed_positions_A": [[3.26, 3.75, 6.5], [1.61, 0.9, 6.5], [-0.03, 3.75, 6.51], [1.61, 4.39, 7.07], [2.99, 2.0, 7.08], [-1.62, 4.67, 7.01], [0.24, 2.0, 7.08], [1.62, 4.68, 9.02], [3.24, 1.86, 9.02], [-1.62, 4.67, 9.06], [-0.01, 1.86, 9.02], [4.85, 0.93, 9.66], [3.25, 3.74, 9.66], [1.62, 0.91, 9.66], [-0.02, 3.74, 9.66], [4.85, 0.93, 11.63], [3.23, 3.73, 11.63], [1.62, 0.93, 11.63], [0.0, 3.73, 11.63], [1.62, 4.66, 12.25], [3.23, 1.87, 12.25], [-1.62, 4.66, 12.25], [0.0, 1.87, 12.25], [1.62, 4.66, 14.23], [3.23, 1.87, 14.23], [-1.62, 4.66, 14.23], [0.0, 1.87, 14.23], [4.85, 0.93, 14.85], [3.23, 3.73, 14.85], [1.62, 0.93, 14.85], [0.0, 3.73, 14.85], [4.85, 0.93, 16.83], [3.23, 3.73, 16.83], [1.62, 0.93, 16.83], [0.0, 3.73, 16.83], [1.62, 4.66, 17.46], [3.23, 1.87, 17.46], [-1.62, 4.66, 17.46], [0.0, 1.87, 17.46], [1.62, 4.66, 19.43], [3.23, 1.87, 19.43], [-1.62, 4.66, 19.43], [0.0, 1.87, 19.43], [4.85, 0.93, 20.06], [3.23, 3.73, 20.06], [1.62, 0.93, 20.06], [0.0, 3.73, 20.06], [4.85, 0.93, 22.03], [3.23, 3.73, 22.03], [1.62, 0.93, 22.03], [0.0, 3.73, 22.03], [1.62, 4.66, 22.66], [3.23, 1.87, 22.66], [-1.62, 4.66, 22.66], [0.0, 1.87, 22.66], [1.62, 4.67, 24.6], [3.2, 1.84, 24.63], [-1.62, 4.71, 24.63], [0.04, 1.85, 24.63], [4.85, 0.95, 25.19], [3.25, 3.72, 25.19], [1.62, 0.93, 25.45], [-0.02, 3.73, 25.19], [4.87, 0.91, 27.14], [3.2, 3.73, 27.14], [1.62, 0.93, 27.47], [0.01, 3.76, 27.14], [1.62, 4.67, 27.51], [3.35, 1.92, 27.98], [-1.63, 4.54, 27.97], [-0.1, 1.94, 27.98], [-1.62, 2.8, 29.06], [2.7, 2.82, 51.09], [1.62, 0.95, 49.59], [3.77, 0.95, 48.1], [1.62, 0.95, 45.11], [3.78, 0.95, 43.62], [2.7, 2.81, 42.12], [3.78, 0.95, 39.14], [2.7, 2.81, 37.65], [1.62, 0.95, 36.15], [2.93, 2.8, 33.16], [4.85, 2.8, 31.14], [3.48, 0.41, 30.22], [-0.54, 4.68, 51.09], [-1.61, 2.81, 49.59], [0.54, 2.81, 48.1], [-1.61, 2.82, 45.11], [0.54, 2.81, 43.62], [-0.53, 4.68, 42.12], [0.54, 2.82, 39.14], [-0.53, 4.68, 37.65], [-1.61, 2.81, 36.15], [-0.66, 4.47, 33.16], [1.62, 4.67, 32.02], [1.14, 2.82, 30.22], [-0.54, 0.95, 51.09], [1.62, 4.68, 49.59], [-2.69, 4.68, 48.1], [1.62, 4.68, 45.11], [-2.69, 4.68, 43.62], [-0.53, 0.95, 42.12], [-2.69, 4.68, 39.14], [-0.53, 0.95, 37.65], [1.62, 4.68, 36.15], [-0.65, 1.15, 33.16], [1.62, 0.94, 31.97], [3.46, 5.18, 30.22]], "largest_force_eV_per_A": 0.03}, "notes_on_the_results": {"warnings": ["The slab of ZnO carries a field, by which its levels are put 0.98 eV higher at the interface than in its middle. The values are less sure for that.", "Alone, the slab of ZnO has states deep in its gap, as a face that isn't fully reconstructed does. Its bare levels, the dipole and the work may therefore be far from a real surface's.", "The interface has rearranged, moving an atom of O in ZnO by 2.0 Å. The work includes that, and another search could end elsewhere."]}, "run_times": ["structure search with the learned potential PET-MAD and D3 (108 atoms): 242 s on 16 vCPUs (AMD EPYC).", "r²SCAN+rVV10 potentials and edges of a bulk crystal in our DFT code, 2 runs (3 to 4 atoms): 4 to 5 s each on 16 vCPUs (AMD EPYC).", "HSE06 band edges of a bulk crystal in our DFT code, 2 runs (3 to 4 atoms): 5 to 13 s each on 16 vCPUs (AMD EPYC, Intel Xeon).", "r²SCAN+rVV10 relaxation of a slab in our DFT code, 5 runs (36 to 108 atoms): 29 to 555 s each on 16 vCPUs (AMD EPYC, Intel Xeon).", "r²SCAN+rVV10 single point of a slab in our DFT code, 5 runs (36 to 108 atoms): 36 to 297 s each on 16 vCPUs (AMD EPYC, Intel Xeon)."]}